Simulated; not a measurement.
{"material": "R-3m RbTmS₂(10-11) on Fd-3m Si(100)", "family": "junctions of semiconductors and insulators", "design": {"substrate": "Si", "film": "RbTmS2", "fit": 1}, "method": "One abrupt interface between two stoichiometric slabs in vacuum, at 0 K, with the film strained to the substrate. Indices are on the axes of each space group's standard setting. Each crystal was relaxed beforehand in r²SCAN+rVV10 in VASP. The learned potential PET-MAD ranked its faces and endings, and with D3 chose the arrangement, and but for magnetic metals and some other magnets set the film's thinning and inner displacements and each slab's far face, which DFT holds as they are. r²SCAN+rVV10 in our DFT code (PAW, 480 eV, dipole correction) relaxed up to 6 Å on each side of the interface, and the same atoms of each slab alone, for up to three pairs of endings. The values are those of the pair with the highest work of separation less the cost of its two cuts, which is the potential's less what the bare slabs gain in DFT. Band edges are those of the unstrained bulk crystals in HSE06, plus any spin–orbit shift from r²SCAN in VASP, lined up by the atoms' potentials in each slab's middle, and followed to the interface along any field there.", "check_against_measurements": {"summary": "The valence offsets were compared with published measurements on 103 pairs, whatever face was measured, and the conduction offsets on 40, many of them derived from measured gaps. They were 0.91 and 0.93 eV off (root mean square). Half of the valence offsets were within 0.38 eV, but 19 missed by over 1 eV, and the worst by 3.9 eV. Sorted afterwards, those with a face that is said to be made neutral by a partly filled plane, or with a warning of a field, did no better than predicting no change, and those with a gap of over 6 eV were about 1.2 eV off. The work and the dipole are unchecked. About a fifth of the library was added after this comparison: most of its magnets, ordered alloys and semimetals, every crystal of over 24 atoms, and those with Pr, Nd or a noble gas.", "properties": {"valence offset": {"bar": "missed, with a mean error in a change of 0.92 eV, against a bar of 0.35 and 1.76 for predicting no change", "least_change_taken_as_resolved": "0.95 eV"}, "conduction offset": {"bar": "missed, with a mean error in a change of 0.70 eV, against a bar of 0.35 and 1.42 for predicting no change", "least_change_taken_as_resolved": "0.95 eV"}}}, "known_limit": "Where our DFT code holds a lanthanide's 4f shell in the core, it uses pslibrary's PAW files with an added f projector. That projector was set by agreement with VASP, so a repeat in VASP isn't wholly independent. Our DFT code often warns that a k-mesh, which is shifted off Γ, lacks the crystal's symmetry. For 107 bulk crystals with that warning, the HSE06 gaps were within 0.1 eV of VASP's. Its effect on the slabs is untested.", "warnings": ["The 4f electrons of Tm are held in the core, as for a trivalent atom, by pslibrary's PAW files with an added f projector that was set by agreement with VASP.", "Nothing tests how far the two crystals would react in time, or whether this interface could be grown. Other faces, endings or oxygen contents can give very different values."], "caution": "Some of these results are doubtful; see the notes after them.", "substrate": {"formula": "Si", "space_group": "Fd-3m", "lattice_lengths_A": [5.431, 5.431, 5.431], "face": "(100)", "cells_in_the_ending": 1, "outer_planes_before_relaxing": "Si, Si at 1.4 Å, Si at 2.7 Å", "hse06_gap_eV": 1.12, "r2scan_rvv10_gap_without_spin_orbit_coupling_eV": 0.72, "spin_orbit_coupling_included": false, "bare_ionisation_energy_eV": 5.34, "bare_electron_affinity_eV": 4.23}, "film": {"formula": "RbTmS2", "space_group": "R-3m", "lattice_lengths_A": [3.982, 3.982, 22.815], "face": "(10-11)", "cells_in_the_ending": 2, "outer_planes_before_relaxing": "Rb, S₂ at 0.8 Å, Tm₂ at 1.7 Å, S₂ at 2.6 Å", "on_the_relaxed_bare_face": "each element's outermost atom lies at a depth of 0.0 Å for Rb, 1.0 Å for S and 2.2 Å for Tm", "note": "The lattice lengths are the unstrained crystal's, and the bare levels the strained film's.", "hse06_gap_eV": 3.18, "r2scan_rvv10_gap_without_spin_orbit_coupling_eV": 2.65, "spin_orbit_coupling_included": true, "bare_ionisation_energy_eV": 4.66, "bare_electron_affinity_eV": 1.48}, "fit": "4 cells of RbTmS₂(10-11) on 8 of Si(100), with [01-1-1] along [011], in 118.0 Å² and 248 atoms; the film is strained by −0.4% and −3.3% in the plane and +0.6% along its normal", "values": {"valence_offset_eV": -1.73, "conduction_offset_eV": 0.34, "work_of_separation_J_per_m2": 0.94, "shortest_distance_across_A": 2.21, "interface_dipole_eV": -2.41, "alignment": "straddling (type I), with the lower conduction edge in Si and the higher valence edge in Si"}, "standard_errors": {}, "definitions": {"valence_offset_eV": "The film's valence edge less the substrate's.", "conduction_offset_eV": "The film's conduction edge less the substrate's.", "work_of_separation_J_per_m2": "The energy to part the interface into two relaxed slabs, with the film still strained.", "shortest_distance_across_A": "The shortest distance between an atom of the substrate and one of the film.", "interface_dipole_eV": "How far joining raises the film's levels against the substrate's, from where a common vacuum level puts them."}, "search": ["the learned potential PET-MAD, with D3's dispersion, relaxed 32 placings, and has a work of separation of 0.98 J/m² for this one", "Si ends, before relaxing and in one cell of its face, in Si, Si at 1.4 Å, Si at 2.7 Å", "RbTmS₂(10-11) is made neutral by a partly filled outer plane, and ends, before relaxing and in 2 cells of its face, in Rb, S₂ at 0.8 Å, Tm₂ at 1.7 Å, S₂ at 2.6 Å", "the far face of Si, away from the interface, is capped with hydrogen, which the count of atoms includes", "the potential has no spin, and was given Y in place of Tm"], "other_endings": [], "bonding": "shortest distance across 2.21 Å (S–Si, the film's atom first); contacts within 1.17 times their covalent radii and 0.7 Å of both atoms' shortest: S–Si 3.4 per nm² at 2.21–2.26 Å, Tm–Si 3.4 per nm² at 3.06–3.25 Å, Rb–Si 5.9 per nm² at 3.14–3.39 Å", "structure": {"cell_A": [[-7.681, 0.0, 0.0], [-3.84, -15.361, 0.0], [0.0, 0.0, 60.48]], "symbols": "Si Si Si Si Si Si Si Si Si Si Si Si Si Si Si Si Si H H Si Si Si Si Si Si Si Si Si Si Si Si Si Si Si Si Si H H Si Si Si Si Si Si Si Si Si Si Si Si Si Si Si Si Si H H Si Si Si Si Si Si Si Si Si Si Si Si Si Si Si Si Si H H Si Si Si Si Si Si Si Si Si Si Si Si Si Si Si Si Si H H Si Si Si Si Si Si Si Si Si Si Si Si Si Si Si Si Si H H Si Si Si Si Si Si Si Si Si Si Si Si Si Si Si Si Si H H Si Si Si Si Si Si Si Si Si Si Si Si Si Si Si Si Si H H Rb S S Tm Tm S S Rb Rb S S Tm Tm S S Rb Rb S S Tm Tm S S Rb Rb S S Tm Tm S S Rb Rb S S Tm Tm S S Rb Rb S S Tm Tm S S Rb Rb S S Tm Tm S S Rb Rb S S Tm Tm S S Rb Rb S S Tm Tm S S Rb Rb S S Tm Tm S S Rb Rb S S Tm Tm S S Rb Rb S S Tm Tm S S Rb", "substrate_atoms": 152, "positions_from_the_learned_potential_A": [[-5.76, -9.3, 9.02], [-7.68, -9.63, 10.31], [-7.68, -11.54, 11.66], [-5.76, -11.52, 13.02], [-5.76, -9.6, 14.38], [-7.68, -9.6, 15.73], [-7.68, -11.52, 17.09], [-5.76, -11.52, 18.45], [-5.76, -9.6, 19.81], [-7.68, -9.6, 21.16], [-7.68, -11.52, 22.52], [-5.76, -11.52, 23.88], [-5.76, -9.6, 25.24], [-7.68, -9.68, 26.59], [-7.69, -11.63, 27.99], [-5.8, -11.62, 29.43], [-6.57, -9.73, 30.66], [-5.77, -7.83, 8.79], [-5.76, -9.86, 7.64], [-5.76, -5.46, 9.02], [-7.68, -5.79, 10.31], [-7.68, -7.7, 11.66], [-5.76, -7.68, 13.02], [-5.76, -5.76, 14.38], [-7.68, -5.76, 15.73], [-7.68, -7.68, 17.09], [-5.76, -7.68, 18.45], [-5.76, -5.76, 19.81], [-7.68, -5.76, 21.16], [-7.68, -7.68, 22.52], [-5.76, -7.68, 23.88], [-5.76, -5.76, 25.24], [-7.66, -5.7, 26.57], [-7.77, -7.68, 27.8], [-6.08, -7.7, 29.39], [-6.66, -5.83, 30.86], [-5.77, -3.99, 8.79], [-5.76, -6.02, 7.64], [-5.76, -1.62, 9.02], [-7.68, -1.94, 10.31], [-7.68, -3.86, 11.66], [-5.76, -3.84, 13.02], [-5.76, -1.92, 14.38], [-7.68, -1.92, 15.73], [-7.68, -3.84, 17.09], [-5.76, -3.84, 18.45], [-5.76, -1.92, 19.81], [-7.68, -1.92, 21.16], [-7.68, -3.84, 22.52], [-5.76, -3.84, 23.88], [-5.76, -1.92, 25.24], [-7.65, -1.9, 26.55], [-7.54, -3.75, 27.94], [-5.75, -3.91, 29.55], [-4.64, -1.92, 30.52], [-5.77, -0.15, 8.79], [-5.76, -2.18, 7.64], [-9.6, -9.3, 9.02], [-3.84, -9.63, 10.31], [-3.84, -11.54, 11.66], [-9.6, -11.52, 13.02], [-9.6, -9.6, 14.38], [-3.84, -9.6, 15.73], [-3.84, -11.52, 17.09], [-9.6, -11.52, 18.45], [-9.6, -9.6, 19.81], [-3.84, -9.6, 21.16], [-3.84, -11.52, 22.52], [-9.6, -11.52, 23.88], [-9.6, -9.6, 25.24], [-3.87, -9.55, 26.61], [-3.94, -11.45, 27.95], [-9.69, -11.49, 29.26], [-8.95, -9.57, 30.43], [-9.61, -7.83, 8.79], [-9.6, -9.86, 7.64], [-1.92, -5.46, 9.02], [-3.84, -5.79, 10.31], [-3.84, -7.7, 11.66], [-1.92, -7.68, 13.02], [-1.92, -5.76, 14.38], [-3.84, -5.76, 15.73], [-3.84, -7.68, 17.09], [-1.92, -7.68, 18.45], [-1.92, -5.76, 19.81], [-3.84, -5.76, 21.16], [-3.84, -7.68, 22.52], [-9.6, -7.68, 23.88], [-1.92, -5.76, 25.24], [-3.87, -5.82, 26.61], [-4.01, -7.69, 28.08], [-1.94, -7.66, 29.22], [-9.04, -5.67, 30.36], [-1.93, -3.99, 8.79], [-1.92, -6.02, 7.64], [-1.92, -1.62, 9.02], [-3.84, -1.94, 10.31], [-3.84, -3.86, 11.66], [-1.92, -3.84, 13.02], [-1.92, -1.92, 14.38], [-3.84, -1.92, 15.73], [-3.84, -3.84, 17.09], [-1.92, -3.84, 18.45], [-1.92, -1.92, 19.81], [-3.84, -1.92, 21.16], [-3.84, -3.84, 22.52], [-1.92, -3.84, 23.88], [-1.92, -1.92, 25.24], [-3.85, -1.94, 26.65], [-3.9, -3.94, 27.99], [-1.86, -3.79, 29.1], [-2.29, -2.0, 30.52], [-1.93, -0.15, 8.79], [-1.92, -2.18, 7.64], [-5.76, -13.14, 9.02], [-7.68, -13.47, 10.31], [-3.84, -0.02, 11.66], [-5.76, -15.36, 13.02], [-5.76, -13.44, 14.38], [-7.68, -13.44, 15.73], [-3.84, -0.0, 17.09], [-1.92, -0.0, 18.45], [-5.76, -13.44, 19.81], [-7.68, -13.44, 21.16], [-3.84, -0.0, 22.52], [-1.92, -0.0, 23.88], [-5.76, -13.44, 25.24], [-7.68, -13.44, 26.54], [-7.54, -15.28, 27.94], [-5.62, -15.35, 29.32], [-5.15, -13.51, 30.81], [-5.77, -11.67, 8.79], [-5.76, -13.7, 7.64], [-9.6, -13.14, 9.02], [-3.84, -13.47, 10.31], [-7.68, -0.02, 11.66], [-9.6, -15.36, 13.02], [-9.6, -13.44, 14.38], [-3.84, -13.44, 15.73], [0.0, 0.0, 17.09], [-5.76, -0.0, 18.45], [-9.6, -13.44, 19.81], [-3.84, -13.44, 21.16], [-7.68, -0.0, 22.52], [-5.76, -0.0, 23.88], [-9.6, -13.44, 25.24], [-3.83, -13.44, 26.64], [-7.54, -0.06, 27.97], [-9.41, -15.31, 29.34], [-10.22, -13.36, 30.55], [-9.61, -11.67, 8.79], [-9.6, -13.7, 7.64], [-2.17, -7.32, 52.84], [-3.85, -9.77, 51.77], [-4.88, -6.0, 51.84], [-6.59, -4.35, 50.67], [-5.66, -8.22, 50.63], [-7.87, -6.72, 49.93], [-6.85, -10.57, 49.87], [-9.64, -9.3, 49.16], [-2.96, -5.38, 49.22], [-3.81, -11.82, 48.16], [-4.76, -7.96, 48.15], [-6.89, -6.46, 47.3], [-5.91, -10.3, 47.29], [-7.96, -8.79, 46.31], [-1.24, -4.95, 46.31], [-9.76, -11.28, 45.54], [-3.04, -7.44, 45.54], [-5.8, -6.08, 44.76], [-4.84, -9.93, 44.76], [-6.88, -8.47, 43.82], [-7.84, -4.63, 43.82], [-7.97, -10.84, 42.89], [-8.93, -7.0, 42.89], [-4.01, -5.65, 42.11], [-3.05, -9.49, 42.11], [-5.8, -8.13, 41.33], [-6.76, -4.29, 41.33], [-6.89, -10.51, 40.39], [-7.85, -6.67, 40.39], [-2.21, -5.21, 39.46], [-8.93, -9.05, 39.46], [-4.01, -7.7, 38.68], [-3.05, -11.54, 38.68], [-5.81, -10.18, 37.91], [-6.77, -6.34, 37.91], [-8.81, -4.84, 36.94], [-7.84, -8.68, 36.94], [-2.14, -7.14, 35.78], [-8.85, -10.99, 35.89], [-3.91, -9.84, 35.14], [-4.94, -5.73, 34.99], [-7.76, -4.38, 34.43], [-6.62, -8.42, 34.51], [-8.4, -6.75, 33.42], [-7.61, -10.7, 33.39], [-9.62, -9.24, 32.5], [-2.67, -5.38, 32.14], [-4.52, -7.83, 32.2], [-7.93, -15.0, 52.84], [-5.77, -2.09, 51.77], [-10.64, -13.68, 51.84], [-4.67, -12.03, 50.67], [-7.59, -0.54, 50.63], [-5.95, -14.4, 49.93], [-1.09, -2.89, 49.87], [-3.88, -1.61, 49.16], [-8.72, -13.06, 49.22], [-5.73, -4.14, 48.16], [-6.68, -0.28, 48.15], [-4.97, -14.14, 47.3], [-7.83, -2.62, 47.29], [-2.2, -1.11, 46.31], [-7.0, -12.63, 46.31], [-4.0, -3.6, 45.54], [-8.8, -15.12, 45.54], [-3.88, -13.77, 44.76], [-6.76, -2.24, 44.76], [-1.12, -0.79, 43.82], [-5.92, -12.31, 43.82], [-2.21, -3.16, 42.89], [-7.01, -14.68, 42.89], [-9.77, -13.33, 42.11], [-4.97, -1.81, 42.11], [-7.72, -0.45, 41.33], [-4.84, -11.97, 41.33], [-1.12, -2.83, 40.39], [-5.93, -14.36, 40.39], [-7.97, -12.89, 39.46], [-3.17, -1.37, 39.46], [-5.93, -0.02, 38.68], [-4.97, -3.86, 38.68], [-7.73, -2.5, 37.91], [-4.85, -14.02, 37.91], [-6.89, -12.53, 36.94], [-2.13, -0.98, 36.97], [-7.97, -14.81, 35.92], [-3.22, -3.32, 35.99], [-6.03, -1.94, 35.39], [-10.74, -13.56, 35.06], [-5.81, -12.33, 34.4], [-1.17, -0.74, 34.43], [-6.9, -14.54, 33.33], [-2.23, -3.01, 33.48], [-4.56, -1.62, 32.73], [-9.0, -13.07, 32.39], [-7.34, -0.87, 31.85]], "relaxed_positions_A": [[-5.76, -9.3, 9.02], [-7.68, -9.63, 10.31], [-7.68, -11.54, 11.66], [-5.76, -11.52, 13.02], [-5.76, -9.6, 14.38], [-7.68, -9.6, 15.73], [-7.68, -11.52, 17.09], [-5.76, -11.52, 18.45], [-5.76, -9.6, 19.81], [-7.68, -9.6, 21.16], [-7.68, -11.52, 22.52], [-5.76, -11.52, 23.88], [-5.76, -9.6, 25.24], [-7.68, -9.68, 26.6], [-7.68, -11.63, 28.0], [-5.79, -11.64, 29.44], [-6.55, -9.75, 30.67], [-5.77, -7.83, 8.79], [-5.76, -9.86, 7.64], [-5.76, -5.46, 9.02], [-7.68, -5.79, 10.31], [-7.68, -7.7, 11.66], [-5.76, -7.68, 13.02], [-5.76, -5.76, 14.38], [-7.68, -5.76, 15.73], [-7.68, -7.68, 17.09], [-5.76, -7.68, 18.45], [-5.76, -5.76, 19.81], [-7.68, -5.76, 21.16], [-7.68, -7.68, 22.52], [-5.76, -7.68, 23.88], [-5.76, -5.76, 25.24], [-7.66, -5.7, 26.58], [-7.76, -7.68, 27.81], [-6.1, -7.7, 29.41], [-6.66, -5.8, 30.87], [-5.77, -3.99, 8.79], [-5.76, -6.02, 7.64], [-5.76, -1.62, 9.02], [-7.68, -1.94, 10.31], [-7.68, -3.86, 11.66], [-5.76, -3.84, 13.02], [-5.76, -1.92, 14.38], [-7.68, -1.92, 15.73], [-7.68, -3.84, 17.09], [-5.76, -3.84, 18.45], [-5.76, -1.92, 19.81], [-7.68, -1.92, 21.16], [-7.68, -3.84, 22.52], [-5.76, -3.84, 23.88], [-5.76, -1.92, 25.24], [-7.65, -1.89, 26.56], [-7.54, -3.75, 27.94], [-5.76, -3.9, 29.56], [-4.63, -1.9, 30.52], [-5.77, -0.15, 8.79], [-5.76, -2.18, 7.64], [-9.6, -9.3, 9.02], [-3.84, -9.63, 10.31], [-3.84, -11.54, 11.66], [-9.6, -11.52, 13.02], [-9.6, -9.6, 14.38], [-3.84, -9.6, 15.73], [-3.84, -11.52, 17.09], [-9.6, -11.52, 18.45], [-9.6, -9.6, 19.81], [-3.84, -9.6, 21.16], [-3.84, -11.52, 22.52], [-9.6, -11.52, 23.88], [-9.6, -9.6, 25.24], [-3.87, -9.55, 26.62], [-3.94, -11.46, 27.97], [-9.68, -11.5, 29.27], [-8.93, -9.57, 30.44], [-9.61, -7.83, 8.79], [-9.6, -9.86, 7.64], [-1.92, -5.46, 9.02], [-3.84, -5.79, 10.31], [-3.84, -7.7, 11.66], [-1.92, -7.68, 13.02], [-1.92, -5.76, 14.38], [-3.84, -5.76, 15.73], [-3.84, -7.68, 17.09], [-1.92, -7.68, 18.45], [-1.92, -5.76, 19.81], [-3.84, -5.76, 21.16], [-3.84, -7.68, 22.52], [-9.6, -7.68, 23.88], [-1.92, -5.76, 25.24], [-3.87, -5.83, 26.62], [-4.02, -7.69, 28.1], [-1.94, -7.66, 29.24], [-9.04, -5.67, 30.37], [-1.93, -3.99, 8.79], [-1.92, -6.02, 7.64], [-1.92, -1.62, 9.02], [-3.84, -1.94, 10.31], [-3.84, -3.86, 11.66], [-1.92, -3.84, 13.02], [-1.92, -1.92, 14.38], [-3.84, -1.92, 15.73], [-3.84, -3.84, 17.09], [-1.92, -3.84, 18.45], [-1.92, -1.92, 19.81], [-3.84, -1.92, 21.16], [-3.84, -3.84, 22.52], [-1.92, -3.84, 23.88], [-1.92, -1.92, 25.24], [-3.85, -1.94, 26.66], [-3.91, -3.94, 27.98], [-1.86, -3.8, 29.09], [-2.28, -2.03, 30.53], [-1.93, -0.15, 8.79], [-1.92, -2.18, 7.64], [-5.76, -13.14, 9.02], [-7.68, -13.47, 10.31], [-3.84, -0.02, 11.66], [-5.76, -15.36, 13.02], [-5.76, -13.44, 14.38], [-7.68, -13.44, 15.73], [-3.84, 0.0, 17.09], [-1.92, 0.0, 18.45], [-5.76, -13.44, 19.81], [-7.68, -13.44, 21.16], [-3.84, 0.0, 22.52], [-1.92, 0.0, 23.88], [-5.76, -13.44, 25.24], [-7.68, -13.44, 26.54], [-7.52, -15.28, 27.95], [-5.61, -15.35, 29.35], [-5.11, -13.52, 30.85], [-5.77, -11.67, 8.79], [-5.76, -13.7, 7.64], [-9.6, -13.14, 9.02], [-3.84, -13.47, 10.31], [-7.68, -0.02, 11.66], [-9.6, -15.36, 13.02], [-9.6, -13.44, 14.38], [-3.84, -13.44, 15.73], [0.0, 0.0, 17.09], [-5.76, 0.0, 18.45], [-9.6, -13.44, 19.81], [-3.84, -13.44, 21.16], [-7.68, 0.0, 22.52], [-5.76, 0.0, 23.88], [-9.6, -13.44, 25.24], [-3.83, -13.44, 26.65], [-7.54, -0.06, 27.99], [-9.39, -15.3, 29.35], [-10.19, -13.36, 30.58], [-9.61, -11.67, 8.79], [-9.6, -13.7, 7.64], [-2.22, -7.3, 52.71], [-3.9, -9.75, 51.65], [-4.93, -5.98, 51.72], [-6.64, -4.33, 50.55], [-5.71, -8.2, 50.5], [-7.92, -6.7, 49.8], [-6.89, -10.55, 49.74], [-9.69, -9.27, 49.04], [-3.0, -5.36, 49.1], [-3.85, -11.8, 48.04], [-4.81, -7.94, 48.03], [-6.94, -6.44, 47.17], [-5.96, -10.28, 47.16], [-8.01, -8.77, 46.19], [-1.29, -4.93, 46.19], [-9.81, -11.26, 45.42], [-3.09, -7.42, 45.42], [-5.85, -6.06, 44.64], [-4.89, -9.9, 44.64], [-6.93, -8.44, 43.7], [-7.89, -4.6, 43.7], [-8.01, -10.82, 42.76], [-8.98, -6.98, 42.76], [-4.05, -5.63, 41.99], [-3.09, -9.47, 41.99], [-5.85, -8.11, 41.21], [-6.81, -4.27, 41.21], [-6.93, -10.49, 40.27], [-7.89, -6.65, 40.27], [-2.26, -5.19, 39.33], [-8.98, -9.03, 39.33], [-4.06, -7.68, 38.56], [-3.1, -11.52, 38.56], [-5.85, -10.16, 37.78], [-6.81, -6.32, 37.78], [-8.84, -4.82, 36.85], [-7.86, -8.66, 36.86], [-2.13, -7.1, 35.75], [-8.85, -10.95, 35.85], [-3.93, -9.82, 35.05], [-4.95, -5.68, 34.85], [-7.8, -4.36, 34.4], [-6.65, -8.38, 34.48], [-8.43, -6.72, 33.43], [-7.61, -10.66, 33.4], [-9.57, -9.18, 32.52], [-2.66, -5.34, 32.17], [-4.49, -7.82, 32.15], [-7.98, -14.98, 52.71], [-5.82, -2.07, 51.65], [-10.69, -13.66, 51.72], [-4.72, -12.01, 50.55], [-7.63, -0.52, 50.5], [-6.0, -14.38, 49.8], [-1.13, -2.86, 49.74], [-3.93, -1.59, 49.04], [-8.77, -13.04, 49.1], [-5.77, -4.12, 48.04], [-6.73, -0.25, 48.03], [-5.02, -14.12, 47.17], [-7.88, -2.6, 47.16], [-2.25, -1.09, 46.19], [-7.05, -12.61, 46.19], [-4.05, -3.58, 45.42], [-8.85, -15.1, 45.42], [-3.93, -13.74, 44.64], [-6.81, -2.22, 44.64], [-1.17, -0.76, 43.7], [-5.97, -12.29, 43.7], [-2.25, -3.14, 42.76], [-7.05, -14.66, 42.76], [-9.81, -13.31, 41.99], [-5.01, -1.79, 41.99], [-7.77, -0.43, 41.21], [-4.89, -11.95, 41.21], [-1.17, -2.81, 40.27], [-5.97, -14.33, 40.27], [-8.02, -12.87, 39.33], [-3.22, -1.35, 39.33], [-5.98, 0.01, 38.56], [-5.02, -3.83, 38.56], [-7.77, -2.48, 37.78], [-4.89, -14.0, 37.78], [-6.93, -12.5, 36.85], [-2.16, -0.96, 36.89], [-7.96, -14.78, 35.88], [-3.21, -3.28, 35.93], [-6.03, -1.92, 35.32], [-10.74, -13.53, 34.92], [-5.86, -12.29, 34.4], [-1.19, -0.72, 34.4], [-6.89, -14.5, 33.35], [-2.24, -2.97, 33.46], [-4.5, -1.52, 32.74], [-8.89, -12.99, 32.37], [-7.32, -0.92, 31.82]], "largest_force_eV_per_A": 0.019}, "notes_on_the_results": {"warnings": ["In the slab of RbTmS₂, the elements' potentials have shifted from the bulk's by amounts that differ by 0.59 eV, and their mean places its edges.", "RbTmS₂'s bare levels, and so the dipole, are those of its partly filled plane, and may be far from a real surface's. So may the line-up, where the crystals hardly bond.", "Alone, the slab of Si has rearranged, moving an atom of Si by 1.2 Å. Its bare levels are that slab's, and the work is measured against it."]}, "run_times": ["structure search with the learned potential PET-MAD and D3 (248 atoms): 756 s on 16 vCPUs (AMD EPYC).", "r²SCAN+rVV10 potentials and edges of a bulk crystal in our DFT code, 2 runs (2 to 4 atoms): 5 to 6 s each on 16 vCPUs (AMD EPYC, Intel Xeon).", "HSE06 band edges of a bulk crystal in our DFT code (2 atoms): 6 s on 16 vCPUs (Intel Xeon).", "HSE06 band edges of a bulk crystal in our DFT code (4 atoms): 45 s on 16 vCPUs (AMD EPYC).", "r²SCAN+rVV10 relaxation of a slab in our DFT code, 3 runs (96 to 248 atoms): 164 to 765 s each on 16 vCPUs (AMD EPYC).", "r²SCAN+rVV10 single point of a slab in our DFT code, 3 runs (96 to 248 atoms): 89 to 302 s each on 16 vCPUs (AMD EPYC)."]}